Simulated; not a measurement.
{"reaction": "Ga(C2H5)3 + SiH4 → Ga(C2H5)2(SiH3) + C2H6", "what": "Silylation in the gas: the SiH3 of SiH4 takes the place of C2H5 on Ga, and that leaves with its H.", "about": "One reaction of two uncharged molecules in the gas. The first is a precursor for atomic layer or chemical vapour deposition, a fragment of one or the product of its earlier exchanges, and the other a co-reactant, etchant, by-product or radical that it may meet. Such reactions run where doses overlap, and are only analogues of those on a surface. The reaction was listed by rule, so the same pair may react faster in another way, and its molecules may never have been made. Each is taken as a monomer, though some, such as BH3 and many of Al's, dimerise. Formulas show which atoms are joined, and no multiple bonds.", "method": {"program": "PySCF 2.15.1, in Gaussian basis sets with density fitting. Elements beyond Kr have scalar-relativistic core potentials, and lighter ones no relativity.", "search": "The learned potential OrbMol-v2 searched each molecule's shapes, conformers and spins. It sought the path from random guesses with the bonds half made, and by drawing the free molecules together, and followed each saddle down on both sides. Isomers of one complex are taken to interconvert freely.", "structures": "The lowest few forms of each molecule and the lowest path's saddles were relaxed in ωB97X-D3(BJ), in def2-TZVP with def2-SVP on C and H. So were that path's intermediates, and the reactants' complex and the deepest one where the potential binds them by over 34 kJ/mol, in one whole spin. That functional also gave the harmonic vibrations (by finite differences), the dipoles, the Mayer bond orders and the Hirshfeld charges, whose free atoms are spherical, spin-restricted Hartree–Fock ones.", "energies": "Single points on those structures in def2-TZVPD, with no counterpoise correction. ωB97M-V is the main method, and each molecule has the spin that is lowest in it. Open shells are unrestricted, and so is a singlet saddle, pair's complex or molecule with a partly filled d shell, where ωB97X-D3(BJ) finds that lower. Those states were tested for stability only in that functional, from which the others start. The d⁰ molecules of Cr, Ru and Os were tested too, unless a doubt says otherwise, but are taken as open shells only where all four functionals prefer that by 8 kJ/mol or more, since exact exchange favours it. Other singlet molecules are restricted and untested. r²SCAN has no exact exchange, and usually puts barriers too low. Spin–orbit coupling is left out, but for the levels of free O, OH and halogen atoms, which are from separate first-order PBE0 runs in our DFT code.", "CCSD(T)": "On restricted Hartree–Fock orbitals with a frozen core, in def2-TZVPP, plus MP2's change on going to def2-QZVPP. It isn't extrapolated to a complete basis. Transition metals' outer s and p shells, and the d shells of Ga to Br and In to I, are correlated in these valence bases with no counterpoise correction, which overbinds their saddles and complexes (by up to 26 kJ/mol, or 39%, in a few tests in MP2).", "thermal_terms": "Ideal gases at 1 bar, of rigid rotors with unscaled harmonic vibrations, each in one conformer. The entropy of modes under about 100 cm⁻¹ is damped by Grimme's formula. All the methods share these terms.", "rates": "Transition-state theory from the free reactants over each saddle, with Eckart's tunnelling. That is in series with their meeting, as hard spheres 5 Å across, and with the products' parting, by detailed balance with such a meeting (or for a single product, with its falling apart at kT/h). They're forward rates, in the limit of high pressure, with any complex in a steady state. An error of 10 kJ/mol changes one eightfold at 300 °C. The shared entropies' error can be tenfold too, and isn't in the spread."}, "known_errors": ["Against measurements on small molecules, ωB97M-V missed three of our five marks. Its reaction enthalpies are off by 7 kJ/mol on average (8%) in 27 cases with no transition metal, which passed, and by 20 (24%) in 14 with one, which missed. Its 16 rates of abstraction are off threefold on average, which passed. Its 12 other rates are off twentyfold, and their changes between like cases by 106%, which missed. The worst are its only two of transition metals: Ti(NMe2)4 with NH3 is ten million times too slow, for no known reason, and Fe(CO)4 with H2, which changes spin, 20,000 times too fast. Its 20 activation energies are off by 7 kJ/mol (42%), which missed. In that order CCSD(T), which lacks that Ti case, is off by 6%, 16%, elevenfold, eightfold and 21%. Four more cases have no calculated rate. Nearly all the rates are of silanes and germanes, and none is of Mo, W, Ru, Rh or Ir, nor of an exchange between centres, a silylation, an addition to an oxo or a transfer of O.", "In 47 random cases with a rate, most of them small, a separate search from other random starts gave one over ten times higher in 1 (2%), by 300,000 times, and over ten times lower in 2.", "DFT refines only the potential's lowest saddle for a stage, unless that fails. "], "molecules": {"Ga(C2H5)3": {"spin": "singlet", "reacting_bonds": ["Ga–C 1.98 Å, order 1.01"], "charges_e": ["Ga +0.50"], "dipole_D": 0.0, "symmetry_number": 3}, "SiH4": {"spin": "singlet", "reacting_bonds": ["H–Si 1.48 Å, order 0.96"], "dipole_D": 0.0, "symmetry_number": 12}, "Ga(C2H5)2(SiH3)": {"spin": "singlet", "reacting_bonds": ["Ga–Si 2.41 Å, order 0.94"], "charges_e": ["Ga +0.42"], "dipole_D": 1.28, "symmetry_number": 1}, "C2H6": {"spin": "singlet", "reacting_bonds": ["H–C 1.10 Å, order 0.98"], "dipole_D": 0.0, "symmetry_number": 6}}, "reaction_enthalpy_at_298_K_kJ_mol": {"ωB97M-V": -30.2, "PW6B95-D3(BJ)": -38.8, "PBE0-D3(BJ)": -41.5, "r²SCAN-D4": -37.6, "CCSD(T)": -27.9, "range": "13.6 kJ/mol, 39% of their mean size", "signs": "agree"}, "of_which_zero_point_kJ_mol": 8.9, "reaction_entropy_at_298_K_J_mol_K": 21.3, "ωB97M-V_reaction_free_energy_at_1_bar_kJ_mol": {"100 °C": -38.1, "200 °C": -40.3, "300 °C": -42.4, "400 °C": -44.4}, "paths": [{"whole_spin": "singlet", "tries": 208, "path": "The lowest found. A lower one may exist.", "stages": [{"saddle_between": "the reactants' complex and the products' complex, by descents on the potential, whose saddle is like this one", "imaginary_mode_cm-1": "1388i", "enthalpy_over_the_free_reactants_at_298_K_kJ_mol": {"ωB97M-V": 136.7, "PW6B95-D3(BJ)": 124.5, "PBE0-D3(BJ)": 108.4, "r²SCAN-D4": 104.1, "range": "32.6 kJ/mol, 28% of their mean size", "signs": "agree"}, "of_which_zero_point_kJ_mol": 3.6, "entropy_at_298_K_J_mol_K": -138.5, "parting": ["Ga–C 2.18 Å, order 0.59", "H–Si 1.87 Å, order 0.37"], "forming": ["Ga–Si 2.62 Å, order 0.47", "H–C 1.55 Å, order 0.28"], "other_bonds_between_the_two": ["Ga–H 1.67 Å, order 0.28"], "charge_on_the_first_reactants_atoms_e": 0.04, "structure_Å": "Ga 0.00 0.00 0.00; C 1.03 -1.67 0.16; H 0.52 -2.47 -0.39; H 2.01 -1.53 -0.33; C 1.22 -2.07 1.63; H 0.25 -2.24 2.14; H 1.80 -3.01 1.73; H 1.75 -1.30 2.21; C -1.88 0.48 0.33; H -2.10 0.29 1.40; H -2.52 -0.22 -0.24; C -2.20 1.93 -0.03; H -3.26 2.18 0.15; H -2.01 2.13 -1.10; H -1.59 2.64 0.54; C 1.27 1.61 0.75; H 0.95 1.41 1.79; H 0.99 2.65 0.55; C 2.77 1.39 0.60; H 3.07 0.38 0.93; H 3.09 1.48 -0.46; H 3.37 2.11 1.18; Si 0.42 0.82 -2.46; H -0.80 0.16 -3.01; H 0.38 2.24 -2.91; H 1.61 0.18 -3.08; H 0.81 1.28 -0.69"}]}], "rates": {"°C": [100, 200, 300, 400], "log10_rate_constant_cm3_per_molecule_and_s": {"ωB97M-V": [-32.1, -28.2, -25.5, -23.6], "PW6B95-D3(BJ)": [-30.4, -26.8, -24.4, -22.7], "PBE0-D3(BJ)": [-28.2, -25.1, -22.9, -21.4], "r²SCAN-D4": [-27.6, -24.6, -22.6, -21.1], "range": [4.5, 3.6, 2.9, 2.5]}, "ωB97M-V_log10_chance_per_collision": [-22.7, -18.9, -16.2, -14.4], "ωB97M-V_limited_at_300_°C_by": "a saddle", "ωB97M-V_tunnelling_factor_at_the_highest_saddle": [4.8, 2.4, 1.8, 1.5]}, "run_times": ["search over shapes, conformers and spins, with the learned potential OrbMol-v2, 4 runs (5 to 22 atoms): 12 to 65 s each on 4 vCPUs (AMD EPYC, Intel Xeon).", "ωB97X-D3(BJ) relaxations and vibrations, and single points in four functionals, in PySCF, 2 runs (19 to 22 atoms): 834 to 920 s each on 8 vCPUs (AMD EPYC, Intel Xeon).", "ωB97X-D3(BJ) relaxations and vibrations, and single points in four functionals, in PySCF, 2 runs (5 to 8 atoms): 24 to 34 s each on 4 vCPUs (AMD EPYC).", "search for a reaction's path, with the learned potential OrbMol-v2, 2 runs (27 atoms): 804 to 1,517 s each on 16 vCPUs (AMD EPYC, Intel Xeon).", "ωB97X-D3(BJ) saddle search and vibrations, and single points in four functionals, in PySCF (27 atoms): 2,457 s on 8 vCPUs (AMD EPYC).", "CCSD(T) in a triple-zeta basis, and MP2 in that and a quadruple-zeta one, in PySCF (22 atoms): 4,328 s on 32 vCPUs (AMD EPYC).", "CCSD(T) in a triple-zeta basis, and MP2 in that and a quadruple-zeta one, in PySCF, 2 runs (5 to 8 atoms): 32 to 38 s each on 4 vCPUs (AMD EPYC, Intel Xeon).", "CCSD(T) in a triple-zeta basis, and MP2 in that and a quadruple-zeta one, in PySCF (19 atoms): 1,956 s on 16 vCPUs (AMD EPYC)."]}